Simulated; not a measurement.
{"formula": "LaAsS3", "space_group": "P2_1/m", "property": "elastic stiffness", "method": {"name": "r²SCAN, from the stresses under strains of about 1% with the atoms relaxed, at 0 K", "program": "dft", "known_error": "In our tests of r²SCAN on semiconductors and insulators without moments, the bulk modulus was typically 6% from the measured one (167 crystals), and the shear modulus 4%, mostly too high (57)."}, "notes": ["The constants are the independent ones, in Voigt's notation, with x along a and y in the plane of a and b.", "The remaining notes are on the crystal's structure and ground state.", "The gap in r²SCAN is typically 20 to 30% too narrow, by our tests."], "caution": "The crystal's structure or ground state is in some doubt; see the notes after the results.", "structure": {"cell": {"a": 5.384, "b": 6.45, "c": 6.871, "beta": 105.19}, "sites": [["La", "2e", 0.188, 0.25, 0.2894], ["As", "2e", 0.4241, 0.25, 0.8725], ["S", "2e", 0.8405, 0.25, 0.8747], ["S", "4f", 0.2978, 0.5157, 0.662]], "relaxed_in": "r²SCAN", "starting_structure": "a guess, made by putting other elements into another crystal's structure, and relaxing or resizing it with learned potentials"}, "values": {"bulk_modulus_GPa": null, "shear_modulus_GPa": null, "young_modulus_GPa": null, "poisson_ratio": null, "elastically_stable": false, "elastic_constants_GPa": {"C11": 130, "C12": 28.1, "C13": 34.9, "C22": 116, "C23": 31.4, "C33": 79.0, "C44": -6.2, "C55": 33.0, "C66": 24.9, "C15": 8.8, "C25": 10.6, "C35": 8.9, "C46": 2.0}, "density_g_per_cm3": 4.47}, "ground_state": {"method": "r²SCAN", "program": "dft", "energy_above_hull_meV_per_atom": 7, "magnetic_order": "none"}, "notes_on_the_results": {"notes": ["The crystal is mechanically unstable, and has no moduli: a strain in the proportions ε₄ = 1, ε₆ = −0.1 lowers its energy.", "The remaining notes are on the crystal's structure and ground state.", "Learned potentials relaxed some other structures of this formula and put them higher, and DFT didn't calculate them, so one may still be lower."]}, "run_times": {"this_property": ["r²SCAN relaxation in a fixed cell for the elastic constants, 9 runs (10 atoms, 72 k-points): from 9 s (3 steps) to 19 s (6 steps) on 16 vCPUs (AMD EPYC), summing to 2.1 min."]}}